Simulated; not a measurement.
{"material": "R-3m CaCN₂(11-20) on Fdd2 Ba₃P₄(010)", "family": "junctions of semiconductors and insulators", "design": {"substrate": "Ba3P4", "film": "CaCN2", "fit": 1}, "method": "One abrupt interface between two stoichiometric slabs in vacuum, at 0 K, with the film strained to the substrate. Indices are on the axes of each space group's standard setting. Each crystal was relaxed beforehand in r²SCAN+rVV10 in VASP. The learned potential PET-MAD ranked its faces and endings, and with D3 chose the arrangement, and but for magnetic metals and some other magnets set the film's thinning and inner displacements and each slab's far face, which DFT holds as they are. r²SCAN+rVV10 in our DFT code (PAW, 480 eV, dipole correction) relaxed up to 6 Å on each side of the interface, and the same atoms of each slab alone, for up to three pairs of endings. The values are those of the pair with the highest work of separation less the cost of its two cuts, which is the potential's less what the bare slabs gain in DFT. Band edges are those of the unstrained bulk crystals in HSE06, plus any spin–orbit shift from r²SCAN in VASP, lined up by the atoms' potentials in each slab's middle, and followed to the interface along any field there.", "check_against_measurements": {"summary": "The valence offsets were compared with published measurements on 103 pairs, whatever face was measured, and the conduction offsets on 40, many of them derived from measured gaps. They were 0.91 and 0.93 eV off (root mean square). Half of the valence offsets were within 0.38 eV, but 19 missed by over 1 eV, and the worst by 3.9 eV. Sorted afterwards, those with a face that is said to be made neutral by a partly filled plane, or with a warning of a field, did no better than predicting no change, and those with a gap of over 6 eV were about 1.2 eV off. The work and the dipole are unchecked. About a fifth of the library was added after this comparison: most of its magnets, ordered alloys and semimetals, every crystal of over 24 atoms, and those with Pr, Nd or a noble gas.", "properties": {"valence offset": {"bar": "missed, with a mean error in a change of 0.92 eV, against a bar of 0.35 and 1.76 for predicting no change", "least_change_taken_as_resolved": "0.95 eV"}, "conduction offset": {"bar": "missed, with a mean error in a change of 0.70 eV, against a bar of 0.35 and 1.42 for predicting no change", "least_change_taken_as_resolved": "0.95 eV"}}}, "known_limit": "Our DFT code often warns that a k-mesh, which is shifted off Γ, lacks the crystal's symmetry. For 107 bulk crystals with that warning, the HSE06 gaps were within 0.1 eV of VASP's. Its effect on the slabs is untested.", "warnings": ["Nothing tests how far the two crystals would react in time, or whether this interface could be grown. Other faces, endings or oxygen contents can give very different values."], "substrate": {"formula": "Ba3P4", "space_group": "Fdd2", "lattice_lengths_A": [14.824, 18.217, 6.184], "face": "(010)", "cells_in_the_ending": 1, "outer_planes_before_relaxing": "BaP, BaP₂ at 1.5 Å, BaP at 2.9 Å", "on_the_relaxed_bare_face": "each element's outermost atom lies at a depth of 0.0 Å for Ba and 0.1 Å for P", "hse06_gap_eV": 1.07, "r2scan_rvv10_gap_without_spin_orbit_coupling_eV": 0.64, "spin_orbit_coupling_included": true, "bare_ionisation_energy_eV": 3.36, "bare_electron_affinity_eV": 2.29}, "film": {"formula": "CaCN2", "space_group": "R-3m", "lattice_lengths_A": [3.667, 3.667, 14.834], "face": "(11-20)", "cells_in_the_ending": 1, "outer_planes_before_relaxing": "CaCN₂, CaCN₂ at 1.8 Å", "on_the_relaxed_bare_face": "each element's outermost atom lies at a depth of 0.0 Å for C, 0.0 Å for N and 0.1 Å for Ca", "note": "The lattice lengths are the unstrained crystal's, and the bare levels the strained film's.", "hse06_gap_eV": 4.85, "r2scan_rvv10_gap_without_spin_orbit_coupling_eV": 3.92, "spin_orbit_coupling_included": false, "bare_ionisation_energy_eV": 5.14, "bare_electron_affinity_eV": 0.28}, "fit": "3 cells of CaCN₂(11-20) on 2 of Ba₃P₄(010), with [1-100] along [001], in 91.7 Å² and 190 atoms; the film is strained by −0.1% and −2.6% in the plane and +0.5% along its normal", "values": {"valence_offset_eV": -2.14, "conduction_offset_eV": 1.65, "work_of_separation_J_per_m2": 0.95, "shortest_distance_across_A": 2.74, "interface_dipole_eV": -0.36, "alignment": "straddling (type I), with the lower conduction edge in Ba₃P₄ and the higher valence edge in Ba₃P₄"}, "standard_errors": {}, "definitions": {"valence_offset_eV": "The film's valence edge less the substrate's.", "conduction_offset_eV": "The film's conduction edge less the substrate's.", "work_of_separation_J_per_m2": "The energy to part the interface into two relaxed slabs, with the film still strained.", "shortest_distance_across_A": "The shortest distance between an atom of the substrate and one of the film.", "interface_dipole_eV": "How far joining raises the film's levels against the substrate's, from where a common vacuum level puts them."}, "search": ["the learned potential PET-MAD, with D3's dispersion, relaxed 32 placings, and has a work of separation of 1.02 J/m² for this one", "Ba₃P₄ ends, before relaxing and in one cell of its face, in BaP, BaP₂ at 1.5 Å, BaP at 2.9 Å", "CaCN₂ ends, before relaxing and in one cell of its face, in CaCN₂, CaCN₂ at 1.8 Å"], "other_endings": [], "bonding": "shortest distance across 2.74 Å (N–Ba, the film's atom first); contacts within 1.17 times their covalent radii and 0.7 Å of both atoms' shortest: N–Ba 6.5 per nm² at 2.74–3.17 Å, Ca–P 4.4 per nm² at 2.75–3.30 Å, C–Ba 2.2 per nm² at 2.81–2.99 Å", "structure": {"cell_A": [[6.184, 0.0, 0.0], [0.0, 14.824, 0.0], [0.0, 0.0, 53.76]], "symbols": "Ba P P Ba P P Ba Ba P P Ba P P Ba Ba P P Ba P P Ba Ba P P Ba P P Ba Ba P P Ba P P Ba Ba P P Ba P P Ba Ba P P Ba P P Ba Ba P P Ba P P Ba Ba P P Ba P P Ba Ba P P Ba P P Ba Ca C N N Ca C N N Ca C N N Ca C N N Ca C N N Ca C N N Ca C N N Ca C N N Ca C N N Ca C N N Ca C N N Ca C N N Ca C N N Ca C N N Ca C N N Ca C N N Ca C N N Ca C N N Ca C N N Ca C N N Ca C N N Ca C N N Ca C N N Ca C N N Ca C N N Ca C N N Ca C N N Ca C N N Ca C N N Ca C N N", "substrate_atoms": 70, "positions_from_the_learned_potential_A": [[1.75, 3.88, 6.95], [4.83, 5.07, 7.02], [6.15, 6.25, 8.35], [0.04, 14.69, 8.58], [3.07, 1.13, 8.3], [1.71, 2.29, 9.7], [4.76, 3.57, 9.9], [0.05, 7.35, 11.45], [3.23, 5.96, 11.55], [4.6, 4.86, 12.9], [1.55, 3.71, 12.96], [4.6, 2.55, 13.02], [3.22, 1.43, 14.35], [0.05, 0.08, 14.44], [4.69, 3.78, 16.04], [1.68, 5.14, 16.12], [3.05, 6.26, 17.46], [3.1, 0.0, 17.51], [6.15, 1.15, 17.57], [4.77, 2.27, 18.91], [1.6, 3.63, 18.99], [3.15, 7.33, 20.59], [0.13, 5.98, 20.68], [1.51, 4.86, 22.01], [4.64, 3.71, 22.07], [1.51, 2.55, 22.12], [0.13, 1.43, 23.44], [3.13, 0.07, 23.67], [1.52, 3.67, 25.21], [4.76, 5.15, 25.24], [6.17, 6.16, 26.68], [6.1, 14.43, 27.58], [3.02, 1.07, 26.75], [1.64, 2.1, 28.15], [4.5, 3.57, 28.04], [4.85, 11.29, 6.95], [1.73, 12.48, 7.02], [3.05, 13.66, 8.35], [3.13, 7.27, 8.58], [6.16, 8.54, 8.3], [4.8, 9.7, 9.7], [1.67, 10.98, 9.9], [3.15, 14.76, 11.45], [0.14, 13.37, 11.55], [1.51, 12.27, 12.9], [4.64, 11.12, 12.96], [1.51, 9.96, 13.02], [0.13, 8.85, 14.35], [3.15, 7.49, 14.44], [1.6, 11.2, 16.04], [4.77, 12.55, 16.12], [6.15, 13.67, 17.46], [0.0, 7.41, 17.51], [3.05, 8.57, 17.57], [1.68, 9.68, 18.91], [4.69, 11.04, 18.99], [0.05, 14.75, 20.59], [3.22, 13.39, 20.68], [4.6, 12.27, 22.01], [1.55, 11.12, 22.07], [4.6, 9.96, 22.12], [3.24, 8.88, 23.49], [0.08, 7.47, 23.58], [4.73, 11.32, 25.05], [1.62, 12.59, 25.38], [3.03, 13.65, 26.75], [3.17, 7.26, 26.99], [0.11, 8.42, 26.59], [4.95, 9.76, 27.68], [1.91, 10.71, 27.98], [4.12, 4.4, 46.67], [2.06, 1.93, 46.81], [2.21, 3.14, 46.79], [1.91, 0.71, 46.79], [1.03, 4.39, 45.06], [5.15, 1.92, 44.94], [5.14, 3.14, 44.95], [5.16, 0.7, 44.94], [4.12, 4.38, 43.08], [2.05, 1.91, 43.14], [2.04, 3.14, 43.14], [2.07, 0.69, 43.13], [1.02, 4.38, 41.26], [5.15, 1.91, 41.26], [5.2, 3.14, 41.26], [5.1, 0.69, 41.26], [4.11, 4.38, 39.42], [2.06, 1.91, 39.42], [2.1, 3.14, 39.42], [2.01, 0.69, 39.42], [1.02, 4.38, 37.58], [5.15, 1.91, 37.57], [5.2, 3.14, 37.58], [5.1, 0.69, 37.57], [4.11, 4.38, 35.73], [2.06, 1.91, 35.73], [2.1, 3.14, 35.73], [2.01, 0.69, 35.73], [1.08, 4.38, 33.93], [5.15, 1.9, 33.84], [5.2, 3.12, 33.89], [5.1, 0.68, 33.79], [4.26, 4.38, 32.06], [2.08, 1.9, 32.06], [2.21, 3.12, 32.1], [1.95, 0.69, 32.01], [2.87, 14.51, 30.06], [5.25, 1.78, 30.3], [5.44, 2.98, 30.49], [5.03, 0.61, 30.05], [2.06, 9.34, 46.67], [6.18, 6.87, 46.81], [0.15, 8.08, 46.79], [6.04, 5.65, 46.79], [5.15, 9.33, 45.06], [3.09, 6.86, 44.94], [3.08, 8.08, 44.95], [3.1, 5.64, 44.94], [2.06, 9.33, 43.08], [6.18, 6.85, 43.14], [6.16, 8.08, 43.14], [0.01, 5.63, 43.13], [5.15, 9.32, 41.26], [3.09, 6.85, 41.26], [3.13, 8.08, 41.26], [3.04, 5.63, 41.26], [2.05, 9.32, 39.42], [6.18, 6.85, 39.42], [0.04, 8.08, 39.42], [6.13, 5.63, 39.42], [5.15, 9.32, 37.58], [3.09, 6.85, 37.57], [3.13, 8.08, 37.58], [3.04, 5.63, 37.57], [2.05, 9.32, 35.73], [6.18, 6.85, 35.73], [0.04, 8.08, 35.73], [6.13, 5.63, 35.73], [5.14, 9.34, 33.95], [3.13, 6.85, 33.85], [3.09, 8.07, 33.88], [3.16, 5.63, 33.81], [2.04, 9.28, 32.09], [0.08, 6.8, 32.02], [6.17, 8.01, 32.11], [0.17, 5.58, 31.92], [1.25, 4.22, 30.27], [3.15, 6.7, 30.02], [3.08, 7.91, 30.2], [3.23, 5.49, 29.78], [6.18, 14.28, 46.67], [4.12, 11.81, 46.81], [4.27, 13.02, 46.79], [3.97, 10.59, 46.79], [3.09, 14.27, 45.06], [1.03, 11.8, 44.94], [1.02, 13.02, 44.95], [1.03, 10.58, 44.94], [6.18, 14.27, 43.08], [4.12, 11.8, 43.14], [4.1, 13.02, 43.14], [4.13, 10.57, 43.13], [3.08, 14.27, 41.26], [1.03, 11.79, 41.26], [1.07, 13.02, 41.26], [0.98, 10.57, 41.26], [6.18, 14.27, 39.42], [4.12, 11.79, 39.42], [4.16, 13.02, 39.42], [4.07, 10.57, 39.42], [3.08, 14.27, 37.58], [1.03, 11.79, 37.57], [1.07, 13.02, 37.58], [0.98, 10.57, 37.57], [6.18, 14.27, 35.73], [4.12, 11.79, 35.73], [4.16, 13.02, 35.73], [4.07, 10.57, 35.73], [3.04, 14.24, 33.87], [0.99, 11.78, 33.84], [0.95, 13.01, 33.78], [1.03, 10.56, 33.89], [6.07, 14.23, 31.97], [3.98, 11.82, 31.9], [3.93, 13.04, 31.81], [4.04, 10.6, 32.0], [5.12, 9.25, 30.42], [0.87, 11.92, 30.31], [0.94, 13.09, 29.93], [0.85, 10.72, 30.56]], "relaxed_positions_A": [[1.75, 3.88, 6.95], [4.83, 5.07, 7.02], [6.15, 6.25, 8.35], [0.04, 14.69, 8.58], [3.07, 1.13, 8.3], [1.71, 2.29, 9.7], [4.76, 3.57, 9.9], [0.05, 7.35, 11.45], [3.23, 5.96, 11.55], [4.6, 4.86, 12.9], [1.55, 3.71, 12.96], [4.6, 2.55, 13.02], [3.22, 1.43, 14.35], [0.05, 0.08, 14.44], [4.69, 3.78, 16.04], [1.68, 5.14, 16.12], [3.05, 6.26, 17.46], [3.1, 0.0, 17.51], [6.15, 1.15, 17.57], [4.77, 2.27, 18.91], [1.6, 3.63, 18.99], [3.15, 7.33, 20.59], [0.13, 5.98, 20.68], [1.51, 4.86, 22.01], [4.64, 3.71, 22.07], [1.51, 2.55, 22.12], [0.11, 1.42, 23.43], [3.13, 0.07, 23.65], [1.52, 3.66, 25.19], [4.81, 5.14, 25.29], [6.2, 6.21, 26.74], [6.12, 14.49, 27.46], [3.03, 1.1, 26.75], [1.67, 2.13, 28.2], [4.51, 3.59, 28.03], [4.85, 11.29, 6.95], [1.73, 12.48, 7.02], [3.05, 13.66, 8.35], [3.13, 7.27, 8.58], [6.16, 8.54, 8.3], [4.8, 9.7, 9.7], [1.67, 10.98, 9.9], [3.15, 14.76, 11.45], [0.14, 13.37, 11.55], [1.51, 12.27, 12.9], [4.64, 11.12, 12.96], [1.51, 9.96, 13.02], [0.13, 8.85, 14.35], [3.15, 7.49, 14.44], [1.6, 11.2, 16.04], [4.77, 12.55, 16.12], [6.15, 13.67, 17.46], [0.0, 7.41, 17.51], [3.05, 8.57, 17.57], [1.68, 9.68, 18.91], [4.69, 11.04, 18.99], [0.05, 14.75, 20.59], [3.22, 13.39, 20.68], [4.6, 12.27, 22.01], [1.55, 11.12, 22.07], [4.6, 9.96, 22.12], [3.23, 8.86, 23.49], [0.07, 7.46, 23.56], [4.76, 11.3, 25.03], [1.66, 12.59, 25.41], [3.07, 13.68, 26.76], [3.19, 7.39, 26.73], [0.11, 8.48, 26.6], [4.91, 9.83, 27.7], [1.88, 10.78, 27.99], [4.13, 4.42, 46.61], [2.07, 1.95, 46.75], [2.21, 3.17, 46.73], [1.92, 0.73, 46.73], [1.03, 4.41, 45.0], [5.16, 1.94, 44.88], [5.15, 3.16, 44.89], [5.16, 0.72, 44.88], [4.12, 4.41, 43.02], [2.06, 1.94, 43.08], [2.05, 3.16, 43.08], [2.08, 0.71, 43.07], [1.03, 4.41, 41.2], [5.16, 1.93, 41.2], [5.2, 3.16, 41.2], [5.11, 0.71, 41.2], [4.12, 4.41, 39.36], [2.07, 1.93, 39.35], [2.11, 3.16, 39.36], [2.01, 0.71, 39.36], [1.03, 4.41, 37.51], [5.16, 1.93, 37.51], [5.2, 3.16, 37.51], [5.11, 0.71, 37.51], [4.12, 4.41, 35.67], [2.07, 1.93, 35.67], [2.11, 3.16, 35.67], [2.01, 0.71, 35.67], [1.08, 4.39, 33.85], [5.15, 1.92, 33.82], [5.2, 3.15, 33.88], [5.11, 0.7, 33.77], [4.25, 4.43, 32.0], [2.09, 1.93, 32.03], [2.22, 3.15, 32.08], [1.96, 0.71, 31.97], [2.86, 14.61, 29.92], [5.25, 1.82, 30.32], [5.45, 3.02, 30.53], [5.04, 0.65, 30.04], [2.07, 9.36, 46.61], [6.19, 6.89, 46.75], [0.15, 8.11, 46.73], [6.04, 5.67, 46.73], [5.16, 9.36, 45.0], [3.1, 6.88, 44.88], [3.09, 8.1, 44.89], [3.1, 5.66, 44.88], [2.06, 9.35, 43.02], [6.18, 6.88, 43.08], [6.17, 8.1, 43.08], [0.02, 5.65, 43.07], [5.15, 9.35, 41.2], [3.1, 6.87, 41.2], [3.14, 8.1, 41.2], [3.05, 5.65, 41.2], [2.06, 9.35, 39.36], [6.19, 6.87, 39.35], [0.05, 8.1, 39.36], [6.14, 5.65, 39.36], [5.15, 9.35, 37.51], [3.1, 6.87, 37.51], [3.14, 8.1, 37.51], [3.05, 5.65, 37.51], [2.06, 9.35, 35.67], [6.19, 6.87, 35.67], [0.05, 8.1, 35.67], [6.14, 5.65, 35.67], [5.15, 9.38, 33.88], [3.13, 6.88, 33.85], [3.11, 8.1, 33.88], [3.16, 5.65, 33.81], [2.05, 9.29, 32.05], [0.1, 6.82, 32.02], [6.18, 8.03, 32.12], [0.2, 5.6, 31.9], [1.27, 4.23, 30.2], [3.17, 6.71, 30.11], [3.08, 7.92, 30.3], [3.27, 5.5, 29.89], [6.19, 14.3, 46.61], [4.13, 11.83, 46.75], [4.28, 13.05, 46.73], [3.98, 10.61, 46.73], [3.1, 14.3, 45.0], [1.03, 11.82, 44.88], [1.03, 13.05, 44.89], [1.04, 10.6, 44.88], [6.19, 14.29, 43.02], [4.12, 11.82, 43.08], [4.11, 13.05, 43.08], [4.14, 10.59, 43.07], [3.09, 14.29, 41.2], [1.03, 11.82, 41.2], [1.08, 13.04, 41.2], [0.98, 10.59, 41.2], [6.18, 14.29, 39.36], [4.13, 11.82, 39.35], [4.17, 13.04, 39.36], [4.08, 10.59, 39.36], [3.09, 14.29, 37.51], [1.03, 11.82, 37.51], [1.08, 13.04, 37.51], [0.98, 10.59, 37.51], [6.18, 14.29, 35.67], [4.13, 11.82, 35.67], [4.17, 13.04, 35.67], [4.08, 10.59, 35.67], [3.05, 14.26, 33.78], [1.0, 11.82, 33.83], [0.95, 13.04, 33.76], [1.04, 10.59, 33.89], [6.07, 14.25, 31.89], [4.0, 11.84, 31.9], [3.95, 13.06, 31.79], [4.06, 10.61, 32.01], [5.12, 9.24, 30.37], [0.88, 11.94, 30.34], [0.96, 13.1, 29.94], [0.83, 10.74, 30.61]], "largest_force_eV_per_A": 0.029}, "run_times": ["structure search with the learned potential PET-MAD and D3 (190 atoms): 526 s on 16 vCPUs (AMD EPYC).", "r²SCAN+rVV10 potentials and edges of a bulk crystal in our DFT code, 2 runs (4 to 14 atoms): 5 to 18 s each on 16 vCPUs (AMD EPYC, Intel Xeon).", "HSE06 band edges of a bulk crystal in our DFT code, 2 runs (4 to 14 atoms): 8 to 19 s each on 16 vCPUs (AMD EPYC, Intel Xeon).", "r²SCAN+rVV10 relaxation of a slab in our DFT code, 3 runs (70 to 190 atoms): 119 to 1,381 s each on 16 vCPUs (Intel Xeon).", "r²SCAN+rVV10 single point of a slab in our DFT code, 3 runs (70 to 190 atoms): 61 to 239 s each on 16 vCPUs (AMD EPYC, Intel Xeon)."]}